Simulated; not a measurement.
{"material": "amorphous Ta₄₀Si₃₅Al₁₉Sr₆ oxide", "family": "silicate, aluminate and oxynitride glasses", "design": {"Al": 19, "Mg": 0, "Sr": 6, "La": 0, "Y": 0, "Sc": 0, "Ta": 40, "Ti": 0, "nitrogen": 0}, "nominal_atomic_percent": {"Ta": 13.14, "Si": 11.49, "Al": 6.24, "Sr": 1.97, "O": 67.16}, "method": "One small cell of this glass, which a learned potential quenched from the melt. r²SCAN in the DFT code relaxed the atoms without spin, in a cell whose volume the potential had set, and HSE06 was run on the result. A gap lies between a cell's highest filled and lowest empty levels at Γ, so tail and defect states count. The formation energy is from the elements' crystals and O₂ and N₂ molecules, with no correction. The quench is many orders of magnitude faster than any real melt's, and the glass has no hydrogen or pores, so a deposited film may be denser or lighter. This composition may crystallise or unmix when it is really melted.", "check_against_measurements": "None of these values has been checked against measurements.", "atoms_in_the_cell": {"Al": 5, "O": 55, "Si": 9, "Sr": 2, "Ta": 11}, "shows_crystalline_order": false, "formation_energy_ev_per_atom": -3.014, "r2scan_gap_ev": 3.89, "hse06_gap_ev": 5.021, "relaxation": {"converged": true, "steps": 9, "energy_change_ev": -0.212, "largest_force_left_ev_per_angstrom": 0.044}, "structure_from_the_learned_potential": {"cubic_cell_side_angstrom": 10.776, "positions_angstrom": {"Al": [[8.125, 7.691, 0.504], [9.773, 3.312, 6.459], [7.411, 0.024, 0.394], [2.779, 3.088, 10.301], [1.659, 10.453, 3.516]], "O": [[6.106, 4.604, 2.388], [1.795, 6.443, 5.372], [3.138, 2.232, 6.12], [5.943, 0.464, 1.321], [0.328, 10.257, 2.464], [6.52, 6.318, 7.118], [3.08, 0.132, 0.56], [6.97, 4.202, 8.635], [8.917, 0.419, 1.162], [10.487, 7.96, 5.18], [4.093, 10.53, 8.832], [2.104, 8.73, 6.997], [4.297, 5.866, 3.836], [6.087, 10.013, 4.516], [1.086, 2.805, 0.022], [8.17, 8.881, 5.556], [9.714, 2.976, 2.265], [7.174, 7.266, 1.958], [2.076, 8.827, 4.196], [1.605, 7.106, 0.574], [7.353, 9.136, 10.684], [10.591, 5.262, 0.963], [4.698, 2.425, 3.28], [9.791, 7.726, 0.974], [3.236, 2.287, 8.835], [1.538, 0.544, 7.237], [9.391, 4.726, 7.429], [4.123, 10.572, 6.147], [3.002, 4.791, 10.178], [7.311, 2.507, 3.329], [3.649, 8.568, 10.338], [3.814, 2.602, 0.839], [3.806, 5.297, 6.455], [8.931, 3.119, 10.078], [4.492, 6.467, 0.8], [7.239, 0.954, 9.707], [1.711, 6.52, 8.558], [8.987, 7.379, 7.47], [9.29, 0.896, 3.753], [10.371, 9.538, 7.278], [1.525, 9.88, 9.319], [8.609, 9.318, 2.919], [4.156, 6.961, 8.495], [9.256, 3.41, 4.821], [0.654, 6.826, 2.986], [5.154, 8.307, 3.149], [1.361, 0.969, 4.616], [0.699, 2.942, 6.293], [5.894, 4.083, 4.994], [8.841, 2.077, 7.33], [3.44, 10.684, 3.221], [4.393, 7.802, 5.794], [5.889, 1.874, 7.589], [7.887, 6.574, 9.892], [6.777, 6.762, 4.441]], "Si": [[9.541, 10.619, 2.517], [8.897, 2.459, 3.605], [5.996, 3.402, 3.49], [0.242, 6.807, 1.381], [9.507, 8.444, 6.383], [1.138, 9.816, 7.726], [1.593, 1.642, 6.041], [1.051, 7.525, 4.406], [3.029, 10.005, 9.995]], "Sr": [[2.611, 4.179, 4.571], [5.848, 8.635, 8.845]], "Ta": [[5.439, 5.851, 5.59], [5.442, 6.437, 2.363], [10.234, 3.481, 0.549], [4.271, 9.422, 4.686], [7.55, 2.402, 8.596], [8.056, 5.814, 8.182], [3.017, 6.625, 10.156], [7.195, 8.586, 3.899], [4.293, 1.098, 1.792], [4.132, 1.284, 7.551], [2.801, 6.918, 7.103]]}}, "structure_relaxed_by_dft": {"cubic_cell_side_angstrom": 10.776, "positions_angstrom": {"Al": [[8.122, 7.715, 0.488], [9.765, 3.308, 6.504], [7.422, 0.062, 0.419], [2.763, 3.069, 10.355], [1.643, 10.418, 3.524]], "O": [[6.075, 4.61, 2.374], [1.785, 6.427, 5.362], [3.128, 2.221, 6.118], [5.934, 0.48, 1.36], [0.291, 10.213, 2.493], [6.551, 6.309, 7.067], [3.093, 0.152, 0.539], [6.998, 4.222, 8.639], [8.929, 0.507, 1.182], [10.503, 7.995, 5.112], [4.068, 10.556, 8.815], [2.106, 8.708, 7.028], [4.315, 5.887, 3.834], [6.071, 10.016, 4.553], [1.066, 2.754, 0.04], [8.175, 8.888, 5.524], [9.812, 2.973, 2.338], [7.168, 7.275, 1.954], [2.104, 8.793, 4.182], [1.585, 7.091, 0.525], [7.345, 9.172, 10.706], [10.578, 5.228, 0.908], [4.739, 2.407, 3.293], [9.786, 7.696, 0.964], [3.286, 2.328, 8.868], [1.577, 0.534, 7.241], [9.419, 4.715, 7.491], [4.097, 10.558, 6.122], [2.934, 4.786, 10.232], [7.348, 2.525, 3.266], [3.632, 8.571, 10.321], [3.8, 2.608, 0.898], [3.835, 5.296, 6.455], [8.925, 3.087, 10.097], [4.479, 6.474, 0.801], [7.201, 0.974, 9.737], [1.724, 6.474, 8.536], [9.038, 7.348, 7.39], [9.306, 0.902, 3.792], [10.385, 9.545, 7.232], [1.513, 9.876, 9.316], [8.509, 9.379, 2.841], [4.156, 6.953, 8.492], [9.221, 3.403, 4.871], [0.673, 6.807, 2.948], [5.171, 8.309, 3.156], [1.336, 0.953, 4.613], [0.687, 2.924, 6.295], [5.931, 4.104, 4.964], [8.828, 2.067, 7.374], [3.419, 10.685, 3.226], [4.413, 7.788, 5.789], [5.861, 1.873, 7.623], [7.87, 6.646, 9.835], [6.772, 6.764, 4.406]], "Si": [[9.519, 10.647, 2.538], [8.918, 2.464, 3.635], [6.02, 3.397, 3.464], [0.233, 6.774, 1.348], [9.527, 8.449, 6.332], [1.139, 9.813, 7.726], [1.586, 1.623, 6.036], [1.068, 7.5, 4.375], [3.015, 10.009, 9.994]], "Sr": [[2.655, 4.187, 4.613], [5.836, 8.678, 8.861]], "Ta": [[5.437, 5.857, 5.546], [5.455, 6.437, 2.349], [10.225, 3.423, 0.579], [4.262, 9.402, 4.698], [7.566, 2.431, 8.649], [8.06, 5.829, 8.148], [3.027, 6.615, 10.154], [7.162, 8.594, 3.883], [4.287, 1.087, 1.824], [4.114, 1.311, 7.57], [2.801, 6.903, 7.113]]}}, "run_times": ["a learned potential's quench at 7 K/ps in LAMMPS, 4 melts to a run, 4 runs (402 atoms): 2,476 to 3,783 s each on 4 vCPUs (AMD EPYC).", "a learned potential's quench of 6 small cells in LAMMPS (82 atoms): 303 s on 4 vCPUs (AMD EPYC).", "r²SCAN relaxation, 6 runs (79 to 82 atoms): 48 to 111 s each on 16 vCPUs (Intel Xeon).", "r²SCAN single point, 6 runs (79 to 82 atoms): 7 to 14 s each on 16 vCPUs (Intel Xeon).", "HSE06 single point, 6 runs (79 to 82 atoms): 22 to 62 s each on 16 vCPUs (Intel Xeon)."]}